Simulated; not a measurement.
{"formula": "NpHAt2", "space_group": "R3m", "property": "Bader charges", "method": {"name": "r²SCAN+rVV10, with Bader's analysis of the density", "program": "our DFT code", "known_error": "In our tests on over 100 crystals, our DFT code's and VASP's mean charges of an element differed by 0.01 e in the median, and by about 0.3 e at most, in perchlorates, where our DFT code's match a calculation with all the electrons."}, "notes": ["A Bader charge is not an oxidation state: in a salt it's usually smaller, and in an alloy it also counts how the atoms share the space.", "Our own script averages the atoms' charges, and gives any maximum of the density on a bond between two like atoms of a non-metal or metalloid to those atoms.", "The values leave out spin–orbit coupling.", "The remaining notes are on the crystal's structure and ground state.", "Nearly all the compounds of At from which the hull is built are copies of like elements' compounds, so a missing competing phase is likelier than usual.", "Spin–orbit coupling, left out unless a result names it, is strong in At. In our r²SCAN tests it raised four astatides' formation energies by 0.2 eV per At atom, lowered KAtF₄'s by as much, and narrowed the astatides' gaps by up to 0.9 eV.", "A partly filled 5f shell has several states in r²SCAN, and a calculation can end in one that is up to 0.1 eV per atom above the lowest, with another gap and another ranking of the magnetic orders.", "The ground state's moments on neptunium are the spins alone, without the orbital moments that spin–orbit coupling brings. The real moments on neptunium, and their order, may be quite different, or they may vanish.", "r²SCAN puts the filled 5f levels of neptunium too high and the empty ones too low, so the real gap may be much wider than r²SCAN's.", "With spin–orbit coupling a gap in r²SCAN+rVV10 is usually too narrow, so it needn't be nearer the real one than the gap without.", "r²SCAN+rVV10 can choose the wrong magnetic order, or give one to a crystal that really has none."], "caution": "The crystal's structure or ground state is in some doubt; see the notes after the results.", "values": {"mean_charges_e": {"Np": 1.69, "H": -0.62, "At": -0.54}, "mean_basin_volumes_Å3": {"Np": 21.7, "H": 8.4, "At": 44.6}}, "structure": {"cell": {"a": 4.15, "c": 24.022}, "sites": [["Np", "3a", 0, 0, 0], ["H", "3a", 0, 0, 0.3321], ["At", "3a", 0, 0, 0.5726], ["At", "3a", 0, 0, 0.7608]], "relaxed_in": "r²SCAN+rVV10", "starting_structure": "a guess, made by putting other elements into another crystal's structure, with its cell estimated from like compounds, by learned potentials and a fit to DFT's volumes"}, "ground_state": {"method": "r²SCAN+rVV10", "program": "our DFT code", "energy_above_hull_meV_per_atom": 0, "magnetic_order": "antiferromagnetic", "kind_of_order_is_decided_in_this_method": false}, "notes_on_the_results": {"notes": ["The remaining notes are on the crystal's structure and ground state.", "The crystal's relaxation began in space group Cm with 4 atoms in the primitive cell, and ended within 0.03 Å of the higher symmetry of space group R3m.", "The ground state's band edges weren't searched for again with spin–orbit coupling, so its gap with that may be too wide.", "Its orders lie further apart than couplings of spins could put them, mostly by their fillings of the 5f orbitals, so the order is in doubt."]}, "run_times": {"this_property": ["Our DFT code, r²SCAN+rVV10 single point with Bader charges (16 atoms, 108 k-points, spin-polarised): 42 min on 16 vCPUs (Intel Xeon)."]}}